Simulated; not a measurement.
{"interface": "coincidence interface of tetragonal WSi2(110) with Si-terminated 3C-SiC(111)", "series": ["Clean interfaces of tetragonal WSi2(110) with liners and caps", "Clean interfaces of conductors with Si-terminated 3C-SiC(111)"], "method": "Plane-wave PAW r²SCAN in our DFT code, at 0 K, with a smooth cutoff centred on 390 eV. The cell is a superlattice of 144 atoms and 71 Å², with no vacuum. The wire, WSi2, has its own lattice, and its partner is strained to fit. The atoms and the period were relaxed with 3×3 k-points in the plane and 0.25 eV of Gaussian smearing. The works are from single points with 5×5 k-points and 0.2 eV, extrapolated to no smearing, each with a search for lower electronic states, magnetic ones included. The superlattice's k-points are staggered along z on purpose, for which our DFT code can warn of an asymmetric mesh. A parted cell has 13 Å of vacuum and a dipole correction, and was shaken and relaxed, with the atoms at the superlattice's second interface held. No reconstruction of a bare face was searched for. r²SCAN+rVV10, PBEsol and RPBE are single points on those structures, scaled to their own volumes of WSi2.", "search": "The learned potentials PET-MAD-XS and PET-MAD proposed forms of a slab, in three independent searches. They made 68 relaxations and 160 short anneals, over translations of one crystal and over the number of WSi2 formula units at the interface. DFT's low forms then had 4 anneals of 20 ps on another learned potential. The orientation and the partner's termination were chosen, and not searched. The interface was kept sharp, so mixing and reaction weren't tried. The wire's termination was chosen too, and it kept its formula, though a real interface may be richer in one of its elements. r²SCAN relaxed 4 of the forms. The lowest (on the finer mesh, where several were close), or a more symmetric one within 0.03 eV of it, was closed into the superlattice, whose second interface is as cut. That was relaxed again when shaken. Nothing there was over 0.05 eV lower.", "known_errors": "On the same structures of nine interfaces with small repeats and no magnetic metal, two of them with compound wires, VASP's r²SCAN (with rVV10 for one), on other k-points, gave works of separation within 0.05 J/m², and within 1.4%, of our DFT code's. In 12 interfaces with elemental wires that were drawn at random, and in five on SiO2, further anneals of twice the length, from another seed, found no form over 0.05 eV lower. No conductor's thickness was tested. A real liner is often amorphous, off its formula, oxidised or mixed with the wire, and a small cell has no widely spaced misfit dislocations.", "lab_check": "This sort missed its lab check, of works of adhesion. Differences between pairs were off by 1.35 J/m², or 143% of their measured size. Ours was the weakest of the one to three interfaces that we calculated for a pair. Those are at 0 K, and their bare faces can be far more reactive than real ones, while most measurements were made hot.", "works": {"about": "The work of adhesion parts the two materials, and leaves a perfect face of WSi2. It's also the work of separation. The last work parts the wire itself, and leaves its 12 nearest atoms in the cell on the partner, in the nearest minimum.", "work_of_adhesion_J_m2": {"r²SCAN": 3.45, "r²SCAN+rVV10": 3.95, "PBEsol": 3.92, "RPBE": 3.14}, "work_of_parting_within_the_wire_J_m2": {"r²SCAN": 3.96, "r²SCAN+rVV10": 4.54, "PBEsol": 4.35, "RPBE": 3.49}, "weaker_cut_by_the_works_of_separation_and_of_parting": {"between the materials": ["r²SCAN", "r²SCAN+rVV10", "PBEsol", "RPBE"]}}, "r²SCAN": {"surface_cells_of_wire_and_partner": [4, 9], "angle_between_their_shortest_lattice_vectors_deg": 0.2, "wire_strain_percent": 0, "partner_principal_strains_percent": [-1.7, -2.5], "wire_thickness_A": 13.6, "partner_thickness_A": 10.5, "wire_atoms_in_a_full_layer": 12, "wire_atoms_added_at_the_interface": 0, "wires_outer_layers": [{"atoms": 12, "spacing_from_the_partners_first_layer_A": 2.44}], "pairs_across_the_interface": {"Si-C": {"shortest_A": 3.12}, "Si-Si": {"shortest_A": 2.34, "within_2.66_A": {"pairs_per_nm2": 2.8, "mean_A": 2.35}}, "W-C": {"shortest_A": 3.35}, "W-Si": {"shortest_A": 2.52, "within_3.28_A": {"pairs_per_nm2": 9.9, "mean_A": 2.79}}}, "layers": {"the wire's first layer": {"Si": {"atoms": 8, "bader_charge_e": -0.08, "range_of_heights_A": 0.28}, "W": {"atoms": 4, "bader_charge_e": 0.07, "range_of_heights_A": 0.19}}, "the partner's first layer": {"Si": {"atoms": 9, "bader_charge_e": 2.19, "range_of_heights_A": 0.29}}, "the wire's middle": {"Si": {"atoms": 16, "bader_charge_e": -0.05}, "W": {"atoms": 8, "bader_charge_e": 0.13}}, "the partner's middle": {"C": {"atoms": 17, "bader_charge_e": -2.92}, "Si": {"atoms": 17, "bader_charge_e": 2.92}}}, "work_functions_of_the_bare_faces_eV": {"wire": 4.23}, "sum_of_the_sizes_of_the_atoms_moments_muB": {"joined": 0.0, "parted between the materials": 8.7, "parted within the wire": 0.0}, "with_more_or_fewer_of_the_wires_atoms": {"about": "These are on the relaxations' mesh, with atoms taken from or given to bulk WSi2. The search's slabs have only about 8 Å of the wire, with a free face, and could slide and rebuild.", "lowest_slab_found_by_atoms_added_eV": {"-3": 2.77, "0": 0.0, "+3": 5.21}}}, "structure": {"about": "The superlattice's repeat, relaxed in r²SCAN, in Å. The interface is at z = 12.07, with the wire below it, and x is the wire's [-111].", "cell": [[9.029, 0.0, 0.0], [4.459, 7.851, 0.0], [-0.456, -0.265, 24.148]], "atoms": ["Si 3.677 3.891 1.694", "Si 1.453 2.596 1.696", "Si 3.688 6.507 1.728", "Si 5.958 2.608 1.728", "Si 5.892 7.830 1.748", "Si 8.196 3.871 1.748", "W 5.933 5.204 1.785", "W 10.451 5.208 1.802", "W 3.709 1.279 1.802", "W 8.225 1.283 1.810", "Si 10.440 7.827 1.811", "Si 8.182 6.513 1.813", "Si 4.814 4.552 4.020", "Si 7.047 5.852 4.025", "Si 9.335 4.553 4.030", "Si 2.588 0.632 4.030", "Si 11.570 5.857 4.032", "Si 4.826 1.932 4.032", "Si 7.114 0.636 4.033", "W 2.564 3.243 4.037", "Si 9.343 1.934 4.040", "W 7.078 3.243 4.042", "W 4.794 7.167 4.042", "W 9.310 7.169 4.064", "W 5.935 5.205 6.284", "W 8.223 1.281 6.301", "W 3.706 1.283 6.302", "W 10.453 5.203 6.302", "Si 3.675 3.889 6.305", "Si 5.959 2.590 6.308", "Si 3.673 6.517 6.308", "Si 8.201 3.895 6.309", "Si 1.455 -0.029 6.309", "Si 8.195 6.520 6.314", "Si 1.444 2.591 6.315", "Si 5.973 -0.028 6.329", "W 4.791 7.173 8.528", "W 7.081 3.238 8.528", "Si 4.795 4.541 8.539", "Si 7.075 5.868 8.548", "W 9.320 7.175 8.566", "W 2.552 3.236 8.567", "Si 2.589 0.633 8.606", "Si 9.336 4.553 8.606", "Si 4.826 1.927 8.615", "Si 11.566 5.860 8.615", "Si 9.343 1.934 8.634", "Si 7.107 0.632 8.640", "W 5.938 5.207 10.643", "W 8.221 1.280 10.804", "Si 1.460 -0.040 10.819", "Si 8.193 3.904 10.819", "Si 3.676 3.890 10.830", "W 10.452 5.212 10.833", "W 3.713 1.278 10.833", "Si 8.170 6.505 10.846", "Si 3.710 6.506 10.846", "Si 5.968 2.627 10.846", "Si 5.979 -0.024 11.030", "Si 1.444 2.591 11.096", "Si 5.947 5.212 13.166", "Si 4.404 2.515 13.265", "Si 2.840 5.202 13.265", "Si 7.492 2.541 13.270", "Si -0.072 0.024 13.270", "Si 9.049 5.227 13.290", "Si 3.032 0.051 13.290", "Si 5.982 -0.023 13.369", "Si 1.455 2.597 13.460", "C 4.418 4.322 13.831", "C 7.482 4.335 13.856", "C 5.942 6.980 13.856", "C 5.960 1.728 13.955", "C 11.952 6.944 13.955", "C 8.945 6.957 13.990", "C 8.974 1.719 14.038", "C 2.949 1.725 14.082", "C 10.463 4.327 14.082", "Si 4.432 4.330 15.762", "Si 7.468 4.338 15.791", "Si 5.938 6.966 15.791", "Si 5.959 1.721 15.841", "Si 11.946 6.946 15.841", "Si 8.940 6.954 15.865", "Si 8.972 1.718 15.903", "Si 2.961 1.720 15.923", "Si 10.465 4.340 15.923", "C 5.946 3.476 16.429", "C 4.437 6.069 16.429", "C 7.435 6.078 16.474", "C 7.457 0.836 16.488", "C 2.961 3.474 16.511", "C 1.456 0.835 16.515", "C 8.951 3.469 16.515", "C 4.473 0.837 16.530", "C 10.443 6.091 16.530", "Si 5.946 3.467 18.327", "Si 4.429 6.073 18.327", "Si 7.458 0.836 18.365", "Si 2.955 3.470 18.374", "Si 1.456 0.839 18.386", "Si 8.956 3.467 18.386", "Si 7.437 6.079 18.388", "Si 4.465 0.828 18.415", "Si 10.432 6.089 18.415", "C -0.056 -0.041 18.962", "C 7.443 2.586 18.962", "C 5.932 5.203 18.990", "C 4.455 2.578 19.004", "C 2.920 5.215 19.004", "C 1.456 2.598 19.004", "C 2.947 -0.029 19.074", "C 8.937 5.192 19.074", "C 5.978 -0.025 19.081", "Si -0.055 -0.036 20.827", "Si 7.448 2.585 20.827", "Si 4.468 2.589 20.877", "Si 5.922 5.197 20.877", "Si 2.936 5.221 20.877", "Si 1.467 2.605 20.884", "Si 5.972 -0.029 20.993", "Si 2.953 -0.040 21.004", "Si 8.930 5.203 21.004", "C 8.975 1.719 21.373", "C 4.418 4.322 21.438", "C 5.844 6.931 21.568", "C 7.391 4.273 21.568", "C 11.993 6.951 21.574", "C 5.986 1.760 21.574", "C 8.920 6.942 21.581", "C 2.960 1.753 21.627", "C 10.493 4.323 21.627", "Si 8.912 1.683 23.246", "Si 4.374 4.296 23.319", "Si 4.360 1.635 23.593", "Si 11.082 5.598 23.593", "W 4.332 6.918 23.634", "W 6.633 2.965 23.634", "W 2.113 2.980 23.669", "Si 2.108 0.339 23.692", "Si 8.842 4.280 23.692", "Si 6.616 5.601 23.697", "Si 6.671 0.378 23.738", "W 8.863 6.909 23.809"]}, "run_times": ["search for the interface's forms with the learned potentials PET-MAD-XS and PET-MAD, 3 runs (120 atoms): 554 to 853 s each on 16 vCPUs (AMD EPYC, Intel Xeon).", "r²SCAN relaxation of a bulk crystal, in our DFT code, 2 runs (6 to 8 atoms): 9 to 16 s each on 8 vCPUs (AMD EPYC).", "r²SCAN relaxation, in our DFT code, 5 runs (117 to 144 atoms): 47 to 301 s each on 16 vCPUs (AMD EPYC).", "r²SCAN relaxation, in our DFT code, 4 runs (123 to 144 atoms): 9 to 12 s each on one H200.", "anneals by molecular dynamics, and relaxations with a learned potential, and not DFT (120 atoms): 460 s on one shared H100.", "search for the second interface's translation with the learned potential PET-MAD (144 atoms): 88 s on 8 vCPUs (AMD EPYC).", "r²SCAN single point, in our DFT code, 4 runs (144 atoms): 25 to 80 s each on one H200.", "r²SCAN+rVV10 relaxation of a bulk crystal, in our DFT code (6 atoms): 24 s on 8 vCPUs (AMD EPYC).", "r²SCAN+rVV10 single point, in our DFT code, 3 runs (144 atoms): 24 to 56 s each on one H200.", "PBEsol relaxation of a bulk crystal, in our DFT code (6 atoms): 16 s on 8 vCPUs (AMD EPYC).", "PBEsol single point, in our DFT code, 3 runs (144 atoms): 14 to 49 s each on one H200.", "RPBE relaxation of a bulk crystal, in our DFT code (6 atoms): 13 s on 8 vCPUs (AMD EPYC).", "RPBE single point, in our DFT code, 3 runs (144 atoms): 12 to 51 s each on one H200.", "r²SCAN relaxation, in our DFT code (144 atoms): 18 s on one H100."]}